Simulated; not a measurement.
{"series": "Diffusion of Sb along interfaces of Rh (fcc)", "what_changes": "the liner or cap", "about": "These values are gathered from the members' own records, and the series may have further members that aren't given here. A pair of members is compared in the methods that have both. The methods disagree on it if two put it in opposite orders, each by more than any stated margin, and it's otherwise too close to tell if one is within that margin. Signs are counted likewise. A percentage is null where the mean size is within the margin. Agreement between methods doesn't show that they're right.", "quantities": [{"quantity": "activation energy in the easiest direction, in eV", "methods_and_checks": ["r²SCAN forms and saddles in the DFT code, from a learned potential's search, with the other methods as single points on those structures, scaled to their own lattices. They're at 0 K, with one defect in a small periodic cell. Each activation energy counts from the lowest state in its own cell, so an interface that binds the mover can have a higher one than the crystal and still carry more. H, B, C, N and O were made to travel only as interstitials. Guests weren't tried inside the liner or cap. This sort missed its lab check, of activation energies along wires' interfaces. Differences between liners or caps were off by 0.39 eV, or 128% of their measured size. Real liners and caps are often amorphous, and ours are crystals."], "members": [{"member": "coincidence interface of Rh(111) with Ti-terminated TiN(111)", "r²SCAN": 3.03, "PBEsol": 3.34, "RPBE": 2.84}, {"member": "coincidence interface of Rh(111) with β-Si3N4(0001)", "r²SCAN": 2.86, "PBEsol": 3.08, "RPBE": 2.58}], "agreement": {"margin": 0.05, "all methods": {"on_each_member's_sign": {"agree": 2, "disagree": 0}, "on_each_pair's_order": {"agree": 1, "disagree": 0}}, "PBEsol against r²SCAN": {"on_each_member's_sign": {"agree": 2, "disagree": 0}, "on_each_pair's_order": {"agree": 1, "disagree": 0}, "mean_difference": 0.265, "mean_absolute_difference_as_percent_of_the_mean_size": 9.0, "mean_absolute_difference_in_changes_between_members_as_percent_of_their_mean_size": 52.9}, "RPBE against r²SCAN": {"on_each_member's_sign": {"agree": 2, "disagree": 0}, "on_each_pair's_order": {"agree": 1, "disagree": 0}, "mean_difference": -0.235, "mean_absolute_difference_as_percent_of_the_mean_size": 8.0, "mean_absolute_difference_in_changes_between_members_as_percent_of_their_mean_size": 52.9}}}, {"quantity": "segregation energy of the lowest state, in eV (negative where it's bound)", "methods_and_checks": ["r²SCAN forms and saddles in the DFT code, from a learned potential's search, with the other methods as single points on those structures, scaled to their own lattices. They're at 0 K, with one defect in a small periodic cell. Each activation energy counts from the lowest state in its own cell, so an interface that binds the mover can have a higher one than the crystal and still carry more. H, B, C, N and O were made to travel only as interstitials. Guests weren't tried inside the liner or cap. This sort missed its lab check, of activation energies along wires' interfaces. Differences between liners or caps were off by 0.39 eV, or 128% of their measured size. Real liners and caps are often amorphous, and ours are crystals."], "members": [{"member": "coincidence interface of Rh(111) with Ti-terminated TiN(111)", "r²SCAN": -0.22, "PBEsol": -0.24, "RPBE": -0.24}, {"member": "coincidence interface of Rh(111) with β-Si3N4(0001)", "r²SCAN": -0.77, "PBEsol": -0.82, "RPBE": -0.76}], "agreement": {"margin": 0.05, "all methods": {"on_each_member's_sign": {"agree": 2, "disagree": 0}, "on_each_pair's_order": {"agree": 1, "disagree": 0}}, "PBEsol against r²SCAN": {"on_each_member's_sign": {"agree": 2, "disagree": 0}, "on_each_pair's_order": {"agree": 1, "disagree": 0}, "mean_difference": -0.035, "mean_absolute_difference_as_percent_of_the_mean_size": 7.1, "mean_absolute_difference_in_changes_between_members_as_percent_of_their_mean_size": 5.5}, "RPBE against r²SCAN": {"on_each_member's_sign": {"agree": 2, "disagree": 0}, "on_each_pair's_order": {"agree": 1, "disagree": 0}, "mean_difference": -0.005, "mean_absolute_difference_as_percent_of_the_mean_size": 3.0, "mean_absolute_difference_in_changes_between_members_as_percent_of_their_mean_size": 5.5}}}, {"quantity": "activation energy in the easiest direction less the perfect crystal's, in eV", "methods_and_checks": ["r²SCAN forms and saddles in the DFT code, from a learned potential's search, with the other methods as single points on those structures, scaled to their own lattices. They're at 0 K, with one defect in a small periodic cell. Each activation energy counts from the lowest state in its own cell, so an interface that binds the mover can have a higher one than the crystal and still carry more. H, B, C, N and O were made to travel only as interstitials. Guests weren't tried inside the liner or cap. This sort missed its lab check, of activation energies along wires' interfaces. Differences between liners or caps were off by 0.39 eV, or 128% of their measured size. Real liners and caps are often amorphous, and ours are crystals."], "members": [{"member": "coincidence interface of Rh(111) with Ti-terminated TiN(111)", "r²SCAN": -0.32, "PBEsol": -0.36, "RPBE": -0.27}, {"member": "coincidence interface of Rh(111) with β-Si3N4(0001)", "r²SCAN": -0.5, "PBEsol": -0.62, "RPBE": -0.54}], "agreement": {"margin": 0.05, "all methods": {"on_each_member's_sign": {"agree": 2, "disagree": 0}, "on_each_pair's_order": {"agree": 1, "disagree": 0}}, "PBEsol against r²SCAN": {"on_each_member's_sign": {"agree": 2, "disagree": 0}, "on_each_pair's_order": {"agree": 1, "disagree": 0}, "mean_difference": -0.08, "mean_absolute_difference_as_percent_of_the_mean_size": 19.5, "mean_absolute_difference_in_changes_between_members_as_percent_of_their_mean_size": 44.4}, "RPBE against r²SCAN": {"on_each_member's_sign": {"agree": 2, "disagree": 0}, "on_each_pair's_order": {"agree": 1, "disagree": 0}, "mean_difference": 0.005, "mean_absolute_difference_as_percent_of_the_mean_size": 11.0, "mean_absolute_difference_in_changes_between_members_as_percent_of_their_mean_size": 50.0}}}, {"quantity": "activation energy of that mover's dilute flux in the easiest direction less the perfect crystal's, in eV (with the segregation energy counted)", "methods_and_checks": ["r²SCAN forms and saddles in the DFT code, from a learned potential's search, with the other methods as single points on those structures, scaled to their own lattices. They're at 0 K, with one defect in a small periodic cell. Each activation energy counts from the lowest state in its own cell, so an interface that binds the mover can have a higher one than the crystal and still carry more. H, B, C, N and O were made to travel only as interstitials. Guests weren't tried inside the liner or cap. This sort missed its lab check, of activation energies along wires' interfaces. Differences between liners or caps were off by 0.39 eV, or 128% of their measured size. Real liners and caps are often amorphous, and ours are crystals."], "members": [{"member": "coincidence interface of Rh(111) with Ti-terminated TiN(111)", "r²SCAN": -0.54, "PBEsol": -0.6, "RPBE": -0.51}, {"member": "coincidence interface of Rh(111) with β-Si3N4(0001)", "r²SCAN": -1.27, "PBEsol": -1.44, "RPBE": -1.29}], "agreement": {"margin": 0.05, "all methods": {"on_each_member's_sign": {"agree": 2, "disagree": 0}, "on_each_pair's_order": {"agree": 1, "disagree": 0}}, "PBEsol against r²SCAN": {"on_each_member's_sign": {"agree": 2, "disagree": 0}, "on_each_pair's_order": {"agree": 1, "disagree": 0}, "mean_difference": -0.115, "mean_absolute_difference_as_percent_of_the_mean_size": 12.7, "mean_absolute_difference_in_changes_between_members_as_percent_of_their_mean_size": 15.1}, "RPBE against r²SCAN": {"on_each_member's_sign": {"agree": 2, "disagree": 0}, "on_each_pair's_order": {"agree": 1, "disagree": 0}, "mean_difference": 0.005, "mean_absolute_difference_as_percent_of_the_mean_size": 2.8, "mean_absolute_difference_in_changes_between_members_as_percent_of_their_mean_size": 6.8}}}]}